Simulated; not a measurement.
{"material": "I4/m Hf₅Te₄(100) on C2/c GdNbO₄(010)", "family": "metals on semiconductors and insulators", "design": {"substrate": "GdNbO4", "film": "Hf5Te4", "fit": 1}, "method": "One abrupt interface between two stoichiometric slabs in vacuum, at 0 K, with the film strained to the substrate. Indices are on the axes of each space group's standard setting. Each crystal was relaxed beforehand in r²SCAN+rVV10 in VASP. The learned potential PET-MAD ranked its faces and endings, and with D3 chose the arrangement, and but for magnetic metals and some other magnets set the film's thinning and inner displacements and each slab's far face, which DFT holds as they are. r²SCAN+rVV10 in our DFT code (PAW, 480 eV, dipole correction) relaxed up to 6 Å on each side of the interface, and the same atoms of each slab alone, for up to three pairs of endings. The values are those of the pair with the highest work of separation less the cost of its two cuts, which is the potential's less what the bare slabs gain in DFT. Band edges are those of the unstrained bulk crystals in HSE06, plus any spin–orbit shift from r²SCAN in VASP, lined up by the atoms' potentials in each slab's middle, and followed to the interface along any field there.", "check_against_measurements": {"summary": "The barriers were compared with published measurements on 249 pairs, whatever face was measured and with a pair's two barriers related by its measured gap, and were 0.45 eV off for electrons and 0.53 for holes (root mean square), with the largest misses on wide gaps. Their differences between two substrates under one metal beat predicting none, though for electrons only narrowly without the gaps of over 5 eV, but those between two metals on one substrate didn't: they were 0.44 eV off against 0.38, though 70% of those measured at 0.2 eV or more had the right sign. The works were compared with those of 62 pairs, mostly from liquid drops on ceramics or glass and then raised by 28% (the median by which the solid metals' calculated surface energies exceed their liquids' measured surface tensions), and were 0.76 J/m² too high on average, most of all on nitrides, SiC and diamond, and their differences were worse than predicting none (1.04 against 0.54 J/m²). The dipole is unchecked. Where two metals' barriers were calculated to differ by 0.65 eV or more, the measured difference was typically a third of that, so a ranking of metals is the calculation's, and may not hold in real contacts. The 25 electron barriers that were calculated at 0.6 eV or less, with 1.5 eV or more for holes, were 0.5 eV too low on average. About a fifth of the library was added after this comparison: most of its magnets, ordered alloys and semimetals, every crystal of over 24 atoms, and those with Pr, Nd or a noble gas. Eleven electron barriers with those metals, seven of them Cr's, were then 0.77 eV off, or 0.43 without Cr on BN, which was 2.2 eV too low. Three more were stopped unfinished.", "properties": {"electron barrier": {"bar": "missed, with an error in a change of substrate of 0.63 eV, against a bar of 0.40 and 1.31 for predicting no change", "least_change_taken_as_resolved": "0.65 eV"}, "hole barrier": {"bar": "missed, with an error in a change of substrate of 0.80 eV, against a bar of 0.40 and 1.71 for predicting no change", "least_change_taken_as_resolved": "0.8 eV"}}, "failed": {"a barrier's change between two metals on one substrate": "an error of 0.44 eV, against a bar of 0.40 and 0.38 for predicting no change", "work of separation": "an error in a change of 1.04 J/m², against a bar of 0.45 and 0.54 for predicting no change"}}, "known_limit": "Against measurements of liquid metals on crystals with a gap, this method's works of separation did worse than predicting no change. They are those of ideal, clean faces, and can be many times the measured ones, above all on diamond, SiC and nitrides. Where our DFT code holds a lanthanide's 4f shell in the core, it uses pslibrary's PAW files with an added f projector. That projector was set by agreement with VASP, so a repeat in VASP isn't wholly independent.", "warnings": ["The 4f electrons of Gd are held in the core, as for a trivalent atom, by pslibrary's PAW files with an added f projector that was set by agreement with VASP.", "Nothing tests how far the two crystals would react in time, or whether this interface could be grown. Other faces, endings or oxygen contents can give very different values."], "caution": "Some of these results are doubtful; see the notes after them.", "substrate": {"formula": "GdNbO4", "space_group": "C2/c", "lattice_lengths_A": [7.089, 11.015, 5.095], "face": "(010)", "cells_in_the_ending": 1, "outer_planes_before_relaxing": "O₂, GdNb at 1.0 Å, O₂ at 2.0 Å, O₂ at 2.7 Å", "on_the_relaxed_bare_face": "each element's outermost atom lies at a depth of 0.0 Å for O, 1.0 Å for Gd and 1.1 Å for Nb", "hse06_gap_eV": 5.19, "r2scan_rvv10_gap_without_spin_orbit_coupling_eV": 4.12, "spin_orbit_coupling_included": true, "bare_ionisation_energy_eV": 8.29, "bare_electron_affinity_eV": 3.1}, "film": {"formula": "Hf5Te4", "space_group": "I4/m", "lattice_lengths_A": [10.664, 10.664, 3.773], "face": "(100)", "cells_in_the_ending": 1, "outer_planes_before_relaxing": "Te, Hf at 1.0 Å, Hf at 1.6 Å, Te at 2.5 Å", "on_the_relaxed_bare_face": "each element's outermost atom lies at a depth of 0.0 Å for Te and 1.2 Å for Hf", "note": "The lattice lengths are the unstrained crystal's, and the bare levels the strained film's.", "bare_work_function_eV": 3.43}, "fit": "2 cells of Hf₅Te₄(100) on 3 of GdNbO₄(010), with [001] along [102], in 81.2 Å² and 198 atoms; the film is strained by +2.8% and −1.9% in the plane and −0.4% along its normal", "values": {"electron_barrier_eV": 0.45, "hole_barrier_eV": 4.74, "work_of_separation_J_per_m2": 0.51, "shortest_distance_across_A": 2.13, "interface_dipole_eV": -0.13}, "standard_errors": {"electron_barrier_eV": 0.2, "hole_barrier_eV": 0.2, "interface_dipole_eV": 0.2}, "definitions": {"electron_barrier_eV": "The substrate's conduction edge less the Fermi level.", "hole_barrier_eV": "The Fermi level less the substrate's valence edge.", "work_of_separation_J_per_m2": "The energy to part the interface into two relaxed slabs, with the film still strained.", "shortest_distance_across_A": "The shortest distance between an atom of the substrate and one of the film.", "interface_dipole_eV": "How far joining raises the film's levels against the substrate's, from where a common vacuum level puts them.", "standard_errors": "Rough allowances for tied endings, a field in a slab, charge in r²SCAN's bands or a semimetal's gap on the k-mesh. They aren't statistical, and leave out the method's own error."}, "search": ["the learned potential PET-MAD, with D3's dispersion, relaxed 32 placings, and has a work of separation of 0.71 J/m² for this one", "GdNbO₄ ends, before relaxing and in one cell of its face, in O₂, GdNb at 1.0 Å, O₂ at 2.0 Å, O₂ at 2.7 Å", "Hf₅Te₄ ends, before relaxing and in one cell of its face, in Te, Hf at 1.0 Å, Hf at 1.6 Å, Te at 2.5 Å", "the potential has no spin, and was given Y in place of Gd"], "other_endings": [], "bonding": "shortest distance across 2.13 Å (Hf–O, the film's atom first); contacts within 1.17 times their covalent radii and 0.7 Å of both atoms' shortest: Hf–O 2.5 per nm² at 2.13–2.24 Å, Te–Gd 2.5 per nm² at 3.20–3.23 Å, Te–Nb 2.5 per nm² at 3.41–3.44 Å", "structure": {"cell_A": [[5.493, 5.31, 0.0], [-9.792, 5.31, 0.0], [0.0, 0.0, 53.76]], "symbols": "O O Gd Nb O O O O Nb Gd O O O O Gd Nb O O O O Nb Gd O O O O Gd Nb O O O O Nb Gd O O O O Gd Nb O O O O Nb Gd O O O O Gd Nb O O O O Nb Gd O O O O Gd Nb O O O O Nb Gd O O O O Gd Nb O O O O Nb Gd O O O O Gd Nb O O O O Nb Gd O O O O Gd Nb O O O O Nb Gd O O O O Gd Nb O O O O Nb Gd O O O O Gd Nb O O O O Nb Gd O O O O Gd Nb O O O O Nb Gd O O Te Hf Hf Te Hf Te Hf Hf Te Te Hf Hf Te Hf Te Hf Hf Te Te Hf Hf Te Hf Te Hf Hf Te Te Hf Hf Te Hf Te Hf Hf Te Te Hf Hf Te Hf Te Hf Hf Te Te Hf Hf Te Hf Te Hf Hf Te", "substrate_atoms": 144, "positions_from_the_learned_potential_A": [[-4.95, 4.22, 7.25], [-1.89, 6.41, 7.24], [-3.22, 7.97, 8.23], [-0.88, 5.31, 8.29], [-7.19, 4.04, 9.11], [0.35, 6.58, 9.11], [-2.25, 6.63, 9.92], [-4.19, 9.3, 9.92], [-3.42, 5.31, 10.69], [-0.68, 7.97, 10.94], [-4.64, 6.16, 11.81], [-7.3, 4.46, 11.81], [-2.03, 7.12, 12.69], [-4.42, 8.81, 12.69], [-5.97, 5.31, 13.58], [-3.22, 7.96, 13.83], [-4.38, 6.67, 14.65], [-2.07, 9.26, 14.65], [-5.02, 3.95, 15.35], [-1.83, 6.67, 15.35], [-0.68, 7.96, 16.17], [-3.42, 5.31, 16.42], [-1.87, 8.81, 17.32], [0.52, 7.12, 17.32], [-4.78, 4.47, 18.19], [-2.07, 6.15, 18.19], [-3.22, 7.96, 19.09], [-0.88, 5.31, 19.33], [-7.12, 4.01, 20.16], [0.27, 6.61, 20.16], [-2.27, 6.61, 20.86], [-4.18, 9.32, 20.86], [-3.42, 5.31, 21.68], [-0.68, 7.96, 21.93], [-4.62, 6.15, 22.82], [-7.32, 4.47, 22.82], [-2.01, 7.13, 23.77], [-4.42, 8.81, 23.75], [-5.98, 5.31, 24.53], [-3.21, 7.99, 24.87], [-4.42, 6.68, 25.69], [-2.03, 9.28, 25.71], [-4.95, 3.93, 26.46], [-1.9, 6.7, 26.49], [-0.61, 7.91, 27.23], [-3.4, 5.28, 27.26], [-1.57, 8.97, 28.52], [0.4, 6.84, 28.29], [-4.55, 9.53, 7.25], [-6.99, 6.41, 7.24], [1.47, 2.66, 8.23], [-5.97, 5.31, 8.29], [3.0, 4.04, 9.11], [-4.74, 6.58, 9.11], [-7.35, 6.63, 9.92], [0.51, 3.99, 9.92], [-8.52, 5.31, 10.69], [-5.77, 7.97, 10.94], [0.06, 0.85, 11.81], [2.89, 4.46, 11.81], [-7.13, 7.12, 12.69], [0.28, 3.5, 12.69], [4.22, 5.31, 13.58], [1.47, 2.66, 13.83], [0.32, 1.36, 14.65], [2.62, 3.95, 14.65], [-4.62, 9.26, 15.35], [-6.92, 6.67, 15.35], [-5.77, 7.96, 16.17], [-8.52, 5.31, 16.42], [2.83, 3.5, 17.32], [-4.58, 7.12, 17.32], [-4.38, 9.78, 18.19], [-7.16, 6.15, 18.19], [1.47, 2.66, 19.09], [-5.97, 5.31, 19.33], [3.07, 4.01, 20.16], [-4.82, 6.61, 20.16], [-7.37, 6.61, 20.86], [0.52, 4.01, 20.86], [-8.52, 5.31, 21.68], [-5.77, 7.96, 21.93], [0.08, 0.84, 22.82], [2.87, 4.47, 22.82], [-7.1, 7.1, 23.72], [0.25, 3.5, 23.7], [4.22, 5.31, 24.51], [1.47, 2.65, 24.78], [0.32, 1.32, 25.6], [2.67, 3.95, 25.55], [-4.55, 9.22, 26.43], [-6.95, 6.66, 26.44], [-5.73, 7.92, 27.2], [-8.55, 5.35, 27.28], [2.95, 3.74, 28.1], [-4.65, 6.81, 28.44], [0.15, 4.22, 7.25], [3.2, 6.41, 7.24], [-3.62, 2.66, 8.23], [4.22, 5.31, 8.29], [-2.1, 4.04, 9.11], [-0.05, 1.27, 9.11], [2.84, 6.63, 9.92], [-4.59, 3.99, 9.92], [1.67, 5.31, 10.69], [-1.07, 2.66, 10.94], [0.45, 6.16, 11.81], [-2.21, 4.46, 11.81], [-2.43, 1.81, 12.69], [-4.82, 3.5, 12.69], [-0.88, 5.31, 13.58], [-3.62, 2.66, 13.83], [0.72, 6.67, 14.65], [-2.47, 3.95, 14.65], [0.08, 3.95, 15.35], [-2.23, 1.36, 15.35], [-1.07, 2.66, 16.17], [1.67, 5.31, 16.42], [-2.27, 3.5, 17.32], [0.12, 1.81, 17.32], [0.32, 4.47, 18.19], [3.03, 6.15, 18.19], [-3.62, 2.66, 19.09], [4.22, 5.31, 19.33], [-2.03, 4.01, 20.16], [-0.12, 1.3, 20.16], [2.82, 6.61, 20.86], [-4.57, 4.01, 20.86], [1.67, 5.31, 21.68], [-1.07, 2.66, 21.93], [0.48, 6.15, 22.82], [-2.23, 4.47, 22.82], [-2.42, 1.8, 23.7], [-4.85, 3.51, 23.73], [-0.87, 5.31, 24.5], [-3.62, 2.65, 24.8], [0.62, 6.71, 25.63], [-2.45, 3.98, 25.59], [0.13, 3.96, 26.37], [-2.33, 1.4, 26.36], [-1.13, 2.71, 27.16], [1.67, 5.31, 27.18], [-2.13, 3.77, 28.27], [-0.14, 1.63, 28.23], [-3.72, 8.55, 46.52], [-6.32, 8.52, 45.27], [-1.49, 8.98, 44.69], [3.6, 5.84, 44.06], [-6.86, 6.31, 43.39], [-1.99, 6.72, 42.94], [2.91, 3.81, 42.04], [-7.25, 3.94, 41.44], [1.16, 5.93, 41.14], [-4.49, 9.37, 40.4], [-4.28, 3.36, 40.13], [3.53, 6.19, 39.53], [-1.27, 8.53, 38.68], [0.78, 6.33, 38.13], [2.84, 4.12, 37.58], [-4.71, 3.81, 36.72], [-2.4, 1.33, 36.11], [-3.74, 8.59, 35.85], [0.4, 6.73, 35.1], [3.35, 3.38, 34.82], [-1.34, 8.84, 34.15], [3.52, 5.94, 33.38], [-6.84, 6.28, 32.87], [-2.04, 6.8, 32.06], [3.07, 3.63, 31.69], [-7.3, 3.98, 30.6], [-4.58, 9.6, 29.93], [-6.46, 5.9, 46.52], [-9.07, 5.86, 45.27], [-4.24, 6.33, 44.69], [0.85, 3.19, 44.06], [-4.11, 8.96, 43.39], [-4.73, 4.06, 42.94], [0.16, 1.15, 42.04], [-4.51, 6.6, 41.44], [-1.59, 3.27, 41.14], [-7.23, 6.71, 40.4], [-1.53, 6.02, 40.13], [0.78, 3.53, 39.53], [-4.02, 5.88, 38.68], [-1.96, 3.67, 38.13], [0.09, 1.46, 37.58], [-1.96, 6.46, 36.72], [0.35, 3.98, 36.11], [-6.49, 5.94, 35.85], [-2.35, 4.08, 35.1], [0.6, 0.73, 34.81], [-4.1, 6.19, 34.15], [0.79, 3.32, 33.38], [-4.06, 8.98, 32.86], [-4.78, 4.18, 32.02], [0.28, 1.08, 31.73], [-4.61, 6.81, 30.65], [-7.39, 6.77, 29.94]], "relaxed_positions_A": [[-4.95, 4.22, 7.25], [-1.89, 6.41, 7.24], [-3.22, 7.97, 8.23], [-0.88, 5.31, 8.29], [-7.19, 4.04, 9.11], [0.35, 6.58, 9.11], [-2.25, 6.63, 9.92], [-4.19, 9.3, 9.92], [-3.42, 5.31, 10.69], [-0.68, 7.97, 10.94], [-4.64, 6.16, 11.81], [-7.3, 4.46, 11.81], [-2.03, 7.12, 12.69], [-4.42, 8.81, 12.69], [-5.97, 5.31, 13.58], [-3.22, 7.96, 13.83], [-4.38, 6.67, 14.65], [-2.07, 9.26, 14.65], [-5.02, 3.95, 15.35], [-1.83, 6.67, 15.35], [-0.68, 7.96, 16.17], [-3.42, 5.31, 16.42], [-1.87, 8.81, 17.32], [0.52, 7.12, 17.32], [-4.78, 4.47, 18.19], [-2.07, 6.15, 18.19], [-3.22, 7.96, 19.09], [-0.88, 5.31, 19.33], [-7.12, 4.01, 20.16], [0.27, 6.61, 20.16], [-2.27, 6.61, 20.86], [-4.18, 9.32, 20.86], [-3.42, 5.31, 21.68], [-0.68, 7.96, 21.93], [-4.62, 6.15, 22.82], [-7.32, 4.47, 22.82], [-2.03, 7.13, 23.75], [-4.41, 8.8, 23.74], [-5.97, 5.31, 24.61], [-3.22, 7.96, 24.9], [-4.39, 6.65, 25.69], [-2.03, 9.25, 25.72], [-4.94, 3.93, 26.47], [-1.89, 6.67, 26.47], [-0.62, 7.91, 27.24], [-3.38, 5.26, 27.39], [-1.59, 8.94, 28.53], [0.36, 6.87, 28.33], [-4.55, 9.53, 7.25], [-6.99, 6.41, 7.24], [1.47, 2.66, 8.23], [-5.97, 5.31, 8.29], [3.0, 4.04, 9.11], [-4.74, 6.58, 9.11], [-7.35, 6.63, 9.92], [0.51, 3.99, 9.92], [-8.52, 5.31, 10.69], [-5.77, 7.97, 10.94], [0.06, 0.85, 11.81], [2.89, 4.46, 11.81], [-7.13, 7.12, 12.69], [0.28, 3.5, 12.69], [4.22, 5.31, 13.58], [1.47, 2.66, 13.83], [0.32, 1.36, 14.65], [2.62, 3.95, 14.65], [-4.62, 9.26, 15.35], [-6.92, 6.67, 15.35], [-5.77, 7.96, 16.17], [-8.52, 5.31, 16.42], [2.83, 3.5, 17.32], [-4.58, 7.12, 17.32], [-4.38, 9.78, 18.19], [-7.16, 6.15, 18.19], [1.47, 2.66, 19.09], [-5.97, 5.31, 19.33], [3.07, 4.01, 20.16], [-4.82, 6.61, 20.16], [-7.37, 6.61, 20.86], [0.52, 4.01, 20.86], [-8.52, 5.31, 21.68], [-5.77, 7.96, 21.93], [0.08, 0.84, 22.82], [2.87, 4.47, 22.82], [-7.11, 7.1, 23.71], [0.26, 3.5, 23.69], [4.23, 5.31, 24.59], [1.47, 2.66, 24.81], [0.34, 1.33, 25.63], [2.62, 3.98, 25.55], [-4.54, 9.2, 26.44], [-6.93, 6.66, 26.44], [-5.72, 7.91, 27.27], [-8.51, 5.32, 27.39], [2.93, 3.72, 28.13], [-4.62, 6.83, 28.46], [0.15, 4.22, 7.25], [3.2, 6.41, 7.24], [-3.62, 2.66, 8.23], [4.22, 5.31, 8.29], [-2.1, 4.04, 9.11], [-0.05, 1.27, 9.11], [2.84, 6.63, 9.92], [-4.59, 3.99, 9.92], [1.67, 5.31, 10.69], [-1.07, 2.66, 10.94], [0.45, 6.16, 11.81], [-2.21, 4.46, 11.81], [-2.43, 1.81, 12.69], [-4.82, 3.5, 12.69], [-0.88, 5.31, 13.58], [-3.62, 2.66, 13.83], [0.72, 6.67, 14.65], [-2.47, 3.95, 14.65], [0.08, 3.95, 15.35], [-2.23, 1.36, 15.35], [-1.07, 2.66, 16.17], [1.67, 5.31, 16.42], [-2.27, 3.5, 17.32], [0.12, 1.81, 17.32], [0.32, 4.47, 18.19], [3.03, 6.15, 18.19], [-3.62, 2.66, 19.09], [4.22, 5.31, 19.33], [-2.03, 4.01, 20.16], [-0.12, 1.3, 20.16], [2.82, 6.61, 20.86], [-4.57, 4.01, 20.86], [1.67, 5.31, 21.68], [-1.07, 2.66, 21.93], [0.48, 6.15, 22.82], [-2.23, 4.47, 22.82], [-2.43, 1.8, 23.69], [-4.83, 3.51, 23.72], [-0.88, 5.31, 24.58], [-3.62, 2.65, 24.83], [0.64, 6.71, 25.64], [-2.46, 3.96, 25.61], [0.13, 3.96, 26.37], [-2.33, 1.38, 26.36], [-1.11, 2.68, 27.17], [1.66, 5.31, 27.3], [-2.08, 3.71, 28.32], [-0.12, 1.63, 28.24], [-3.74, 8.56, 46.58], [-6.35, 8.53, 45.34], [-1.52, 8.99, 44.76], [3.57, 5.86, 44.13], [-6.89, 6.32, 43.45], [-2.01, 6.73, 43.0], [2.88, 3.82, 42.11], [-7.28, 3.95, 41.5], [1.13, 5.94, 41.2], [-4.51, 9.38, 40.47], [-4.3, 3.38, 40.2], [3.5, 6.2, 39.59], [-1.3, 8.55, 38.74], [0.76, 6.34, 38.19], [2.81, 4.13, 37.64], [-4.73, 3.82, 36.79], [-2.42, 1.34, 36.18], [-3.77, 8.61, 35.91], [0.37, 6.75, 35.16], [3.33, 3.4, 34.9], [-1.36, 8.86, 34.22], [3.52, 5.93, 33.44], [-6.88, 6.29, 32.93], [-2.09, 6.81, 32.15], [3.03, 3.62, 31.76], [-7.36, 3.94, 30.62], [-4.64, 9.67, 30.02], [-6.49, 5.91, 46.58], [-9.09, 5.87, 45.34], [-4.27, 6.34, 44.76], [0.82, 3.2, 44.13], [-4.14, 8.97, 43.45], [-4.76, 4.08, 43.0], [0.13, 1.17, 42.11], [-4.53, 6.61, 41.5], [-1.61, 3.28, 41.2], [-7.26, 6.72, 40.47], [-1.56, 6.03, 40.2], [0.76, 3.54, 39.59], [-4.05, 5.89, 38.74], [-1.99, 3.69, 38.19], [0.07, 1.47, 37.64], [-1.99, 6.48, 36.79], [0.32, 4.0, 36.18], [-6.51, 5.95, 35.91], [-2.38, 4.1, 35.16], [0.56, 0.77, 34.89], [-4.13, 6.19, 34.25], [0.8, 3.34, 33.48], [-4.08, 9.04, 32.92], [-4.83, 4.23, 32.04], [0.25, 1.17, 31.78], [-4.62, 6.9, 30.7], [-7.39, 6.75, 30.02]], "largest_force_eV_per_A": 0.064}, "notes_on_the_results": {"warnings": ["The Fermi level has reached r²SCAN's own conduction band, whose carriers hold it back, so the barriers are less sure. The edges are read just behind the relaxed atoms."]}, "run_times": ["structure search with the learned potential PET-MAD and D3 (198 atoms): 287 s on 16 vCPUs (Intel Xeon).", "r²SCAN+rVV10 potentials and edges of a bulk crystal in our DFT code (12 atoms): 18 s on 16 vCPUs (AMD EPYC).", "HSE06 band edges of a bulk crystal in our DFT code (12 atoms): 48 s on 16 vCPUs (AMD EPYC).", "r²SCAN+rVV10 relaxation of a slab in our DFT code, 2 runs (144 to 198 atoms): 776 to 14,925 s each on 16 vCPUs (Intel Xeon).", "r²SCAN+rVV10 single point of a slab in our DFT code (198 atoms): 16,434 s on 60 vCPUs (Intel Xeon).", "r²SCAN+rVV10 single point of a slab in our DFT code (144 atoms): 1,079 s on 16 vCPUs (Intel Xeon).", "r²SCAN+rVV10 relaxation of a slab in our DFT code (54 atoms): 65 s on 16 vCPUs (Intel Xeon).", "r²SCAN+rVV10 single point of a slab in our DFT code (54 atoms): 145 s on 16 vCPUs (Intel Xeon)."]}